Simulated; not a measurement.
{"formula": "RaPbF4", "space_group": "P4/nmm", "property": "effective masses", "method": {"name": "r²SCAN+rVV10 without spin–orbit coupling or phonons, as the bare bands' conductivity masses, averaged over each edge's carriers at 300 K", "program": "The DFT code and BoltzTraP2 26.3.1"}, "notes": ["A carrier's mass is the harmonic mean over directions.", "The distance to the next band is the least at one k-point, among the states within 0.1 eV of the edge.", "Spin–orbit coupling on its heavy atoms can change the masses markedly.", "Values are capped at 50 mₑ. A heavier mass is only rough, and the interpolation's noise can make it far too light.", "The remaining notes are on the crystal's structure and ground state.", "Nearly all the compounds of Ra from which the hull is built are copies of like elements' compounds, so a missing competing phase is likelier than usual.", "Without spin–orbit coupling, the gap in r²SCAN+rVV10 of a halide of Tl or Pb is typically about 10% too narrow.", "With spin–orbit coupling a gap in r²SCAN+rVV10 is usually too narrow, so it needn't be nearer the real one than the gap without."], "caution": "Some of these results are doubtful; see the notes after them.", "values": {"electron_mass_mₑ": 0.63, "electron_masses_by_direction_mₑ": {"in the ab plane": 0.43, "along c": 13}, "electron_density_of_states_mass_mₑ": 1.7, "effective_density_of_conduction_states_at_300_K_per_cm3": 5.6e+19, "conduction_bottom_at": "M", "distance_to_the_next_conduction_band_eV": 0.0, "hole_mass_mₑ": 3.7, "hole_masses_by_direction_mₑ": {"in the ab plane": 2.5, "along c": "over 50"}, "hole_density_of_states_mass_mₑ": 9.4, "effective_density_of_valence_states_at_300_K_per_cm3": 7.3e+20, "valence_top_at": "M", "distance_to_the_next_valence_band_eV": 0.0}, "structure": {"origin_choice": 2, "cell": {"a": 4.552, "c": 10.254}, "sites": [["Ra", "2c", 0.25, 0.25, 0.1398], ["Pb", "2c", 0.25, 0.25, 0.6037], ["F", "2a", 0.75, 0.25, 0], ["F", "2c", 0.25, 0.25, 0.8148], ["F", "4f", 0.75, 0.25, 0.3363]], "relaxed_in": "r²SCAN+rVV10", "starting_structure": "a guess, made by putting other elements into another crystal's structure, with its cell estimated from like compounds, by learned potentials and a fit to DFT's volumes"}, "ground_state": {"method": "r²SCAN+rVV10", "program": "dft", "energy_above_hull_meV_per_atom": 6, "magnetic_order": "none"}, "notes_on_the_results": {"notes": ["Two bands meet at the conduction bottom, to within 5 meV.", "Holes, whose edge lies at M: 2.47 mₑ in the ab plane and over 430 along c, with a harmonic mean of 3.70. Their density-of-states mass, with all bands and valleys, is 9.42 mₑ. Two bands meet at the edge, to within 5 meV."], "on_the_method": {"known_error": "We have no test on bands as narrow as its holes', whose masses depend strongly on the functional, and whose real carriers often hop as small polarons."}}, "run_times": {"this_property": ["r²SCAN+rVV10 single point with band energies, 2 runs (12 atoms, 75 k-points): 22 s (bands at 2 k-points) and 35 s (bands at 40 k-points) on 4 vCPUs (Intel Xeon).", "r²SCAN+rVV10 single point with band energies, 5 runs (12 atoms, 75 k-points): from 12 s (bands at 135 k-points) to 32 s (bands at 320 k-points) on 16 vCPUs, summing to 1.7 min.", "BoltzTraP2, band interpolation and Boltzmann transport (12 atoms, 4 bands, 579 irreducible k-points): 14 s on 4 vCPUs (AMD EPYC).", "Together these used 31 vCPU-minutes."]}}